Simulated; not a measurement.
{"model": "It's a periodic stack at 0 K, which starts as one domain with abrupt, coherent interfaces, though the search may move their outermost anions. One slab of the electrode joins the film's top to the next image's bottom, which shorts the capacitor. The cell's area is 45.3 Å², each plane has 4 of the film's cations, and the electrodes are strained onto it. The alloy is one ordered arrangement, with the same composition in every layer, so its gap can differ from a random alloy's. Unless a change is named, the film starts stoichiometric, with each face ending in a whole plane of O, one for each outermost cation. Its polar axis is at about 55° to its normal. Polarisation is counted from the cubic fluorite's, with every O kept between its two planes of cations.", "method": "Plane-wave PAW DFT in VASP 6.6.1 at 520 eV, with 4 irreducible k-points, Gaussian smearing of 0.15 eV and no spin. For each face the learned potential PET-MAD proposed structures, from a basin-hopping search of the registry and the outermost atoms' places, at one orientation of the electrode. Where it found several low ones, they were ranked by three DFT steps each, in a film of 4 cation planes whose middle was held as in the bulk. The whole stack's atoms and its third cell vector were then relaxed in r²SCAN+rVV10, with PET-MAD proposing the steps. Every other method is a single point on that structure. In that relaxed stack PET-MAD tried 2 anions to take. After three DFT steps its best starts had 0.00 eV (where the defect left its sort of site) and 0.27 eV (from the unrelaxed site) (where the defect left its sort of site) over the one that was relaxed in r²SCAN+rVV10, as a neutral cell. The defect repeats every 45 Å² (2.2×10¹⁴ cm⁻²), with its nearest image 7.1 Å away. A defect can trade electrons with the electrodes, and a charged one is then a sheet of charge, which can cost more than a dilute one would. The O goes to O₂ at 0 K, with no zero-point energy or correction of the molecule's binding. Where atoms took each other's sites, the defect is given where it ended. The emptied site is carried with the cation planes beside it. The bands' shifts are those of the electrostatic potential at the cations. A barrier is the distance from the Fermi level to the film's band edge, extrapolated to its outermost cations along the straight line of the electrostatic potential at its middle's atoms, whose slope is the field. In a polar (001) fluorite that line is fitted with a tail from each face, which falls to 31% a plane, so its field is the one that the middle would have without the faces' distortions. r²SCAN+rVV10's edges are those of a crystal that repeats the film's middle, on a Γ-centred mesh and without spin–orbit coupling. A layer's offset is null where it lacks a fifth or more of the bulk's anions.", "known_errors": "These energies have no measured values to be checked against. Faces of nearly the same energy can have very different barriers, and the search can miss a lower one. Between HfO₂, Hf₀.₅Zr₀.₅O₂ and ZrO₂ on one electrode, beyond the usual shift between those films, 30% of the barriers differed by over 0.25 eV (14% of their mean), and the worst by 2.5 eV, which can reverse the change on switching. So such a difference may come from the face that was found, and not from the film or electrode.", "numerical_checks": "The relaxation took 9 DFT points, and left a largest force of 0.028 eV/Å. A single point with spin ended with no moment over 0.05 µB.", "doubts": ["Some of these results are doubtful; see the notes after them."], "the_film's_bulk": {"lattice": "stress-free", "atoms_in_its_cell": 12, "that_cell's_r²SCAN+rVV10_edges_A": [5.245, 5.035, 5.057], "angles_deg": [90.0, 90.0, 90.0], "gaps_eV": {"r²SCAN+rVV10": 4.59, "PBEsol": 4.03, "LDA": 3.97, "RPBE": 4.14, "TASK": 5.33, "HSE06": 5.75}, "the_polar_phase's_r²SCAN+rVV10_polarisation_across_the_film_uC_per_cm2": 31.9, "its_PBEsol_optical_permittivity": 5.31}, "the_electrodes": {"crystal": "fcc Ir", "face": "Ir(111)", "r²SCAN+rVV10_bulk_a_b_c_A": [3.847, 3.847, 3.847], "principal_strains_to_fit_the_film_percent": [1.8, -0.8], "atomic_planes": 5, "atoms_in_its_first_plane": {"Ir": 7}}, "without_the_defect": {"outcome": "It stays polar, with 106% of the bulk's polarisation across its middle.", "r²SCAN+rVV10_barriers_at_the_bottom_and_top_eV": {"for_electrons": [2.14, 2.28], "for_holes": [2.43, 2.29]}, "r²SCAN+rVV10_upward_field_MV_per_cm": 1.0}, "r²SCAN+rVV10_surroundings": {"the_emptied_site": {"height_above_the_bottom_cation_plane_A": 15.45, "its_nearest_atoms_before_A": "Hf 2.06; Ir 2.06; Zr 2.07; O 2.54; O 2.65; Zr 2.65; O 2.66; O 2.80", "and_after_A": "Ir 1.82; Hf 2.02; Zr 2.09; O 2.22; O 2.58; O 2.68; Zr 2.71; O 2.78"}, "electrons_that_the_electrode's_own_atoms_gain_at_the_bottom_and_top_by_Bader": [0.02, 0.85], "cation_planes_from_the_bottom": {"height_A": [0.0, 2.95, 5.9, 8.85, 11.79, 14.74], "cations'_offset_above_their_layer's_anions_A": [0.12, 0.18, 0.17, 0.17, 0.17, 0.23], "that_offset_in_the_bulk_A": [0.17, 0.17, 0.17, 0.17, 0.17, 0.17], "states_at_the_Fermi_level_per_eV_and_cation": [0.051, 0.0031, 0.00018, 0.00022, 0.0046, 0.091], "cations'_mean_Bader_charge_e": [2.6, 2.67, 2.67, 2.67, 2.67, 2.48], "that_offset_without_the_defect_A": [0.13, 0.18, 0.18, 0.18, 0.17, 0.24], "the_defect's_shift_of_the_bands_against_the_Fermi_level_eV": [-0.04, -0.07, -0.1, -0.12, -0.12, -0.05]}}, "r²SCAN+rVV10_structure": {"formula": "O47Hf12Zr12Ir35", "cell_A": [[-3.486, 6.227, 0.0], [-7.27, 0.0, 0.0], [-3.264, -1.61, 29.123]], "only_these_atoms_are_printed": "those within 4.5 Å of the defect", "the_emptied_site_x_y_z_A": [-3.04, 1.72, 15.45], "atoms_x_y_z_A": "Hf -3.26 2.12 11.63; O -5.21 1.30 11.63; O -1.51 1.33 12.67; O -10.22 5.28 12.77; O -3.78 2.59 13.55; O -7.69 6.04 13.80; O -6.65 2.19 13.90; O -5.08 5.49 14.10; O -8.71 3.48 14.42; Hf -6.84 4.29 14.61; Zr -3.30 4.32 14.73; Zr -1.11 1.28 14.78; Hf -4.93 1.37 14.83; O -6.58 0.16 15.26; O -5.12 3.41 15.41; Ir -3.40 1.42 17.20; Ir -6.09 0.49 17.32; Ir -7.50 4.97 17.34; Ir -8.11 2.32 17.38; Ir -4.92 5.89 17.41; Ir -5.44 3.22 17.41; Ir -2.83 4.08 17.44; Ir -3.92 2.89 19.58; Ir -1.87 1.14 19.60"}, "notes_on_the_results": {"doubts": ["The vacancy has moved from the sort of site that it was made on, which a neighbour filled, so its energy and surroundings are those of the site where it ended."]}, "run_times": ["r²SCAN+rVV10 relaxation of the film's bulk crystal in VASP (12 atoms): 830 s on 32 vCPUs (AMD EPYC).", "r²SCAN+rVV10, PBEsol, LDA, RPBE, TASK band edges of the film's bulk crystal in VASP (12 atoms): 117 s on 32 vCPUs (AMD EPYC).", "HSE06 band edges of the film's bulk crystal in VASP (12 atoms): 3,415 s on 32 vCPUs (AMD EPYC).", "r²SCAN+rVV10 Berry phases and PBEsol optical permittivity of the film's bulk crystal in VASP (12 atoms): 938 s on 32 vCPUs (AMD EPYC).", "r²SCAN+rVV10 relaxation of an electrode's bulk crystal in VASP (4 atoms): 359 s on 16 vCPUs (AMD EPYC).", "r²SCAN+rVV10 relaxation and single points of a molecule in VASP (2 atoms): 313 s on 16 vCPUs (AMD EPYC).", "search for an interface's structure with the learned potential PET-MAD, 2 runs (71 atoms): 267 to 488 s each on 32 vCPUs (AMD EPYC, Intel Xeon).", "first relaxation of a capacitor with the learned potential PET-MAD, 5 runs (83 to 107 atoms): 11 to 18 s each on 8 vCPUs (AMD EPYC, Intel Xeon).", "r²SCAN+rVV10 relaxation of a capacitor in VASP, with steps from PET-MAD, 10 runs (83 to 107 atoms): 1,301 to 4,461 s each on 32 vCPUs (AMD EPYC, Intel Xeon).", "search for a defect's site with the learned potential PET-MAD (107 atoms): 164 s on 32 vCPUs (AMD EPYC).", "r²SCAN+rVV10 single point of a capacitor in VASP, with Bader charges by critic2, 2 runs (106 to 107 atoms): 925 to 960 s each on 32 vCPUs (AMD EPYC, Intel Xeon).", "PBEsol, LDA, RPBE single points of a capacitor in VASP, 2 runs (106 to 107 atoms): 667 to 999 s each on 32 vCPUs (AMD EPYC, Intel Xeon).", "PBEsol single point of a capacitor in VASP, 2 runs (106 to 107 atoms): 640 to 824 s each on 32 vCPUs (AMD EPYC).", "r²SCAN+rVV10 single point of a capacitor with spin in VASP, 2 runs (106 to 107 atoms): 1,402 to 1,909 s each on 32 vCPUs (Intel Xeon).", "TASK single point of a capacitor in VASP (107 atoms): 919 s on 32 vCPUs (AMD EPYC).", "r²SCAN+rVV10 band edges and Berry phase of a crystal that repeats the film's middle in VASP (12 atoms): 64 s on 32 vCPUs (Intel Xeon)."]}